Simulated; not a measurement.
{"formula": "La3Cu4Ga7", "space_group": "C2/m", "property": "orbital make-up of the electronic states", "method": {"name": "r²SCAN, with Löwdin's projections of the states", "program": "our DFT code", "known_error": "In our tests on 61 crystals, our DFT code and VASP agreed within 0.05 eV on a centre and 1 point on a share nine times in ten, but another choice of orbitals often changes a share by 10 to 60% of itself, and typically moves a centre by 0.1 eV, or by 0.3 for an early metal's d and 0.7 for a metal's p."}, "notes": ["Our DFT code projects the states on free atoms' orbitals, made orthogonal by Löwdin's method, and our own script averages over energy, so counts and shares are approximate.", "A shell's centre is the mean energy of the middle 80% of its filled states, over all its element's atoms, and its marks are the means around their 10% and 90% points. Its count includes its share of the bonds, so a formally empty shell has one too.", "Energies are from the Fermi level, and states are counted down to −12 eV, or −17 for La 5d, Ga 4s and Ga 4p. A shell may have gaps between its marks, so its centre is a mean and needn't be a level. Weight in a distant band can pull a mark far out, and the centre too.", "Densities of states are of both spins, and are converged to about 5%, except beside narrow peaks and in dips. Those at the Fermi level are averaged over about 0.1 eV, so beside a steep edge they take in its tail.", "The rest of the states lies in shells that aren't named, such as most elements' outer s, or in no orbital, as between the atoms. Most metals' empty p shells aren't projected on, so their neighbours' counts and shares take in part of that weight.", "The d shell of La is wide enough to take in part of the neighbours' states, so its weight in the filled states and at the Fermi level can be too high.", "The f shell of La is empty in the free atom, so its count is mixed in from other states, and its weight in the filled states and at the Fermi level depends much on the projection."], "structure": {"cell": {"a": 15.911, "b": 4.306, "c": 9.62, "beta": 126.44}, "sites": [["La", "2a", 0, 0, 0], ["La", "4i", 0.3099, 0, 0.3215], ["Cu", "4i", 0.342, 0, 0.6985], ["Cu", "4i", 0.4932, 0, 0.2774], ["Ga", "2c", 0, 0, 0.5], ["Ga", "4i", 0.1307, 0, 0.4019], ["Ga", "4i", 0.1389, 0, 0.8628], ["Ga", "4i", 0.3371, 0, 0.9601]], "relaxed_in": "r²SCAN", "starting_structure": "a guess, made by putting other elements into another crystal's structure, and relaxing or resizing it with learned potentials"}, "values": {"filled_shells": {"La 5d": {"electrons_per_atom": 2.3, "centre_eV": -2.51, "lower_mark_eV": -6.8, "upper_mark_eV": -0.3}, "La 4f": {"electrons_per_atom": 0.2, "centre_eV": -1.7, "lower_mark_eV": -4.6, "upper_mark_eV": -0.2}, "Cu 3d": {"electrons_per_atom": 9.7, "centre_eV": -3.09, "lower_mark_eV": -3.8, "upper_mark_eV": -2.3}, "Ga 4s": {"electrons_per_atom": 1.1, "centre_eV": -6.28, "lower_mark_eV": -8.8, "upper_mark_eV": -2.2}, "Ga 4p": {"electrons_per_atom": 2.2, "centre_eV": -2.79, "lower_mark_eV": -7.3, "upper_mark_eV": -0.5}}, "states_at_the_fermi_level_per_eV_per_atom": 0.47, "mean_states_per_eV_per_atom_in_ranges_from_the_fermi_level": {"−1.5 to 0 eV": 0.52, "−0.3 to 0 eV": 0.42, "0 to 0.3 eV": 0.36, "0 to 1.5 eV": 0.38}, "shares_at_the_fermi_level_percent": {"Ga 4p": 42, "La 5d": 35, "Cu 3d": 7, "Ga 4s": 4, "La 4f": 4, "the rest": 8}, "states_at_the_fermi_level_per_eV_per_atom_of_its_element": {"La 5d": 0.75, "La 4f": 0.084, "Cu 3d": 0.12, "Ga 4s": 0.04, "Ga 4p": 0.39}}, "ground_state": {"method": "r²SCAN", "program": "our DFT code", "energy_above_hull_meV_per_atom": 93, "magnetic_order": "none"}, "notes_on_the_results": {"notes": ["Within 1.5 eV of the Fermi level the density of states, per eV and atom and averaged over about 0.1 eV, is highest (0.61) at −1.05 eV. Within 1.5 eV of the Fermi level it is lowest (0.31) at +1.20 eV."]}, "run_times": {"this_property": ["Our DFT code, r²SCAN single point with density of states (14 atoms, 9×9×9 k-mesh, 17×17×17 k-mesh for the density of states): 6.9 min on 16 vCPUs (Intel Xeon)."]}}